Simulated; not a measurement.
{"title": "Diffusion of Pt through WC, as an interstitial", "series": ["Guests in WC, between the sites", "Pt in conducting carbides, between the sites"], "method": "Plane-wave PAW DFT in our DFT code, in a neutral periodic cell of the ideal crystal, of fixed size, at 0 K, with no zero-point energy or spin–orbit coupling. The learned potential PET-OMat-S 1.0 proposed starting structures, and gives none of the values. r²SCAN relaxed them with quicker settings: a 2×2×2 k-mesh, a smearing of 0.2 eV, coarser grids, larger cores for a host's late metals, and plane waves that fade out around 390 eV. r²SCAN's energies are single points at those structures, on a 6×6×6 mesh (interpolated from a coarser one) with that cutoff at 570 eV and a search for lower electronic and magnetic states, and are extrapolated from a smearing of 0.1 eV to none. PBEsol, RPBE and optB86b-vdW gave single points on the coarse mesh, with spin only where r²SCAN has moments and with those structures stretched to each one's own lattice, and take r²SCAN's correction for the mesh.", "search": "The potential found 16 forms and tried 124 paths between them. r²SCAN then made 41 relaxations, screened the saddles that could matter by single points, and made 33 climbing-image elastic bands, from bent starts. No saddle's vibrations were calculated. The search lets the guest push out a host atom that stays near, but adds no other defect to the ideal crystal. This is diffusion through the perfect lattice, while in a real film grain boundaries are often much faster.", "definitions": "The migration barrier is the highest saddle of the lowest path found on which the guest can travel without end, over the defect's lowest form. The highest saddle over the guest's own element is the solution energy plus the barrier. The guest comes from face-centred cubic Pt. The host's formation energy takes its carbon from diamond. A relaxation volume is by how much the defect would swell the crystal at a fixed shape (which the bulk modulus also assumes), and directions are on the conventional cell's three axes.", "known_errors": "Interstitials' barriers in compounds haven't been checked against measurements. In tests, a final mesh 1.6 times as dense moved 9 barriers by 0.01 eV on average (0.4% of their size, and 0.03 eV at most), and 21 vacancies' formation energies by 0.03 eV on average (1.4% of their size, and 0.13 eV at most). Cells of twice the size moved 14 barriers by 0.09 eV on average (3.0% of their size, and 0.39 eV at most), and 12 vacancies' formation energies by 0.07 eV on average (2.3% of their size, and 0.29 eV at most). VASP in our DFT code's place moved 7 barriers by 0.01 eV on average (0.3% of their size, and 0.02 eV at most), and 4 vacancies' formation energies by 0.01 eV on average (0.3% of their size, and 0.02 eV at most). The search can miss a lower path or form. Of 53 routes that a test searched again, twice as hard and with other potentials, 4 ended with a saddle or a resting form over 0.1 eV lower, and 2 with one that much higher, by up to 23% of the barrier. ", "host": {"name": "WC", "structure": "WC type", "space_group": "P-6m2 (187)", "r²SCAN lattice constants, Å": [2.913, 2.913, 2.836], "r²SCAN bulk modulus, GPa": 404, "supercell": "128 sites, at least 11.34 Å from their images", "formation energy, eV per atom": {"r²SCAN": -0.23, "PBEsol": -0.25, "RPBE": -0.2, "optB86b-vdW": -0.25}, "r²SCAN mean Bader charges, e": {"W": 1.49, "C": -1.49}, "r²SCAN chemical potentials, in eV from the pure elements'": {"W-rich": {"W": 0.0, "C": -0.46}, "C-rich": {"W": -0.46, "C": 0.0}}}, "values": {"migration barrier, eV": {"r²SCAN": 1.83, "PBEsol": 1.75, "RPBE": 1.7, "optB86b-vdW": 1.74}, "solution energy, eV": {"r²SCAN": 11.98, "PBEsol": 11.66, "RPBE": 11.48, "optB86b-vdW": 11.67}, "highest saddle over the guest's own element, eV": {"r²SCAN": 13.81, "PBEsol": 13.41, "RPBE": 13.18, "optB86b-vdW": 13.41}, "directions": "That barrier is for travel within the (0 0 1) plane or any equivalent.", "migration barrier in all three dimensions (an upper bound), eV": {"r²SCAN": 3.77, "PBEsol": 4.2, "RPBE": 3.74, "optB86b-vdW": 3.93}, "with the guest never resting on a host atom's site": {"lowest such form over the lowest of all, eV": {"r²SCAN": 0.22, "PBEsol": 0.54, "RPBE": 0.26, "optB86b-vdW": 0.4}, "migration barrier from that form, eV": {"r²SCAN": 3.92, "PBEsol": 3.95, "RPBE": 3.85, "optB86b-vdW": 3.84}}, "agreement": "r²SCAN, PBEsol, RPBE and optB86b-vdW put the migration barrier from 1.70 to 1.83 eV, a spread of 7% of r²SCAN's value."}, "rates": {"about": "Each is log₁₀ of a rate in s⁻¹, as ν exp(−E/kT) with that functional's energy. ν is 4.2 THz, the frequency in a sine-shaped well of the limiting hop's r²SCAN height, length and mass. That leaves out the entropy and the number of equivalent hops, which can add two or more decades, and an error of 0.1 eV is 0.75 decades at 400 °C.", "one interstitial's passages over the highest saddle": {"100 °C": {"r²SCAN": -12.0, "PBEsol": -11.0, "RPBE": -10.3, "optB86b-vdW": -10.9}, "400 °C": {"r²SCAN": -1.1, "PBEsol": -0.5, "RPBE": -0.1, "optB86b-vdW": -0.4}, "800 °C": {"r²SCAN": 4.0, "PBEsol": 4.4, "RPBE": 4.6, "optB86b-vdW": 4.4}}}, "the lowest form, in r²SCAN": {"form": "The guest is on a site of C, 0.12 Å from its centre. An atom of C (2.0 Å from the guest) lies off the sites, 1.57 Å from an atom of C.", "guest's nearest atoms' distances, Å": {"C": [1.99], "W": [2.37, 2.37, 2.44, 2.44, 2.45, 2.45]}, "guest's Bader charge, e": -0.78, "guest's Bader volume, Å³": 14.2, "guest's moment, μB": 0.0, "relaxation volume, Å³": 21.1, "atoms around the guest (x y z from it, Å)": "C 1.72 -1.00 0.00; W -1.56 0.88 1.54; W -1.56 0.88 -1.54; W 1.67 0.85 -1.56; W 1.67 0.85 1.56; W 0.07 -1.89 -1.56; W 0.07 -1.89 1.56; C -1.43 2.48 0.00; C 0.08 -0.07 -2.87; C 0.08 -0.07 2.87; C -2.89 -0.04 0.00; C 1.58 2.45 0.00; C -1.36 -2.62 0.00; C 3.02 -0.13 0.00; C 1.60 -2.57 0.00"}, "the highest saddle, in r²SCAN": {"on a hop in which": "an atom of C moves 2.09 Å and the guest moves 1.49 Å", "guest's nearest atoms' distances, Å": {"C": [2.06, 2.14, 2.19], "W": [2.36, 2.37, 2.4, 2.41]}, "guest's Bader charge, e": -0.74, "guest's Bader volume, Å³": 14.5, "guest's moment, μB": 0.0, "relaxation volume, Å³": 21.9, "atoms around the guest (x y z from it, Å)": "C -2.02 -0.42 -0.04; C 0.63 -2.05 -0.06; C 2.09 0.65 -0.06; W 0.71 1.67 1.51; W -0.96 -1.39 1.66; W 0.68 1.63 -1.62; W -0.94 -1.33 -1.77; W 2.07 -1.11 1.36; W 2.05 -1.11 -1.49; C -0.90 0.59 2.83; W -2.34 1.38 1.35; C -2.39 -1.91 -0.06; W -2.35 1.38 -1.47; C -0.89 0.59 -2.93; C 0.61 3.17 -0.06"}, "path": {"about": "Energies here are r²SCAN's with the quicker settings, over form A, which is the lowest with the final ones. These hops can be repeated without end, and each round advances the guest by 2.91 Å along [1 1 0] on average.", "forms": {"A": {"energy, eV": 0.0, "form": "The guest is on a site of C, 0.12 Å from its centre. An atom of C (2.0 Å from the guest) lies off the sites, 1.57 Å from an atom of C."}, "B": {"energy, eV": 0.2, "form": "The guest lies off the sites, 1.59 Å from the nearest."}}, "hops": [{"from": "A", "to": "B", "in which": "an atom of C moves 2.09 Å and the guest moves 1.49 Å", "top, eV": 1.72}, {"from": "B", "to": "A", "in which": "an atom of C moves 2.09 Å and the guest moves 1.49 Å", "top, eV": 1.72}]}, "run_times": ["r²SCAN relaxation of the perfect supercell, in our DFT code (128 atoms): 47 s on 16 vCPUs (AMD EPYC).", "r²SCAN single points at the full cutoff, on the fine mesh with a search for lower electronic states, and on the coarse mesh, in our DFT code, 6 runs (128 to 129 atoms): 753 to 1,373 s each on 16 vCPUs (AMD EPYC, AMD EPYC 9755, Intel Xeon 6975P-C).", "single points in PBEsol, RPBE, optB86b-vdW, in our DFT code, 2 runs (128 to 129 atoms): 176 to 1,029 s each on 8 vCPUs (AMD EPYC, AMD EPYC 9755).", "relaxations of a reference crystal or molecule in each functional, in our DFT code, 8 runs (1 to 8 atoms): 9 to 70 s each on 8 vCPUs (AMD EPYC, Intel Xeon).", "a search for forms and paths with the learned potential PET-OMat-S 1.0, which only proposes structures (129 atoms): 3,664 s on 8 vCPUs (AMD EPYC).", "a stretch of the search for the lowest path, which is many r²SCAN relaxations and elastic bands, in our DFT code, 10 runs (129 atoms): 2,029 to 3,384 s each on 16 vCPUs (AMD EPYC, Intel Xeon)."]}